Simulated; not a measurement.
{"material": "R-3m RbTbS₂(10-11) on Pmn2₁ Cu₂MgSiS₄(110)", "family": "junctions of semiconductors and insulators", "design": {"substrate": "Cu2MgSiS4", "film": "RbTbS2", "fit": 1}, "method": "One abrupt interface between two stoichiometric slabs in vacuum, at 0 K, with the film strained to the substrate. Indices are on the axes of each space group's standard setting. Each crystal was relaxed beforehand in r²SCAN+rVV10 in VASP. The learned potential PET-MAD ranked its faces and endings, and with D3 chose the arrangement, and but for magnetic metals and some other magnets set the film's thinning and inner displacements and each slab's far face, which DFT holds as they are. r²SCAN+rVV10 in our DFT code (PAW, 480 eV, dipole correction) relaxed up to 6 Å on each side of the interface, and the same atoms of each slab alone, for up to three pairs of endings. The values are those of the pair with the highest work of separation less the cost of its two cuts, which is the potential's less what the bare slabs gain in DFT. Band edges are those of the unstrained bulk crystals in HSE06, plus any spin–orbit shift from r²SCAN in VASP, lined up by the atoms' potentials in each slab's middle, and followed to the interface along any field there.", "check_against_measurements": {"summary": "The valence offsets were compared with published measurements on 103 pairs, whatever face was measured, and the conduction offsets on 40, many of them derived from measured gaps. They were 0.91 and 0.93 eV off (root mean square). Half of the valence offsets were within 0.38 eV, but 19 missed by over 1 eV, and the worst by 3.9 eV. Sorted afterwards, those with a face that is said to be made neutral by a partly filled plane, or with a warning of a field, did no better than predicting no change, and those with a gap of over 6 eV were about 1.2 eV off. The work and the dipole are unchecked. About a fifth of the library was added after this comparison: most of its magnets, ordered alloys and semimetals, every crystal of over 24 atoms, and those with Pr, Nd or a noble gas.", "properties": {"valence offset": {"bar": "missed, with a mean error in a change of 0.92 eV, against a bar of 0.35 and 1.76 for predicting no change", "least_change_taken_as_resolved": "0.95 eV"}, "conduction offset": {"bar": "missed, with a mean error in a change of 0.70 eV, against a bar of 0.35 and 1.42 for predicting no change", "least_change_taken_as_resolved": "0.95 eV"}}}, "known_limit": "Where our DFT code holds a lanthanide's 4f shell in the core, it uses pslibrary's PAW files with an added f projector. That projector was set by agreement with VASP, so a repeat in VASP isn't wholly independent.", "warnings": ["The 4f electrons of Tb are held in the core, as for a trivalent atom, by pslibrary's PAW files with an added f projector that was set by agreement with VASP.", "Nothing tests how far the two crystals would react in time, or whether this interface could be grown. Other faces, endings or oxygen contents can give very different values."], "caution": "Some of these results are doubtful; see the notes after them.", "substrate": {"formula": "Cu2MgSiS4", "space_group": "Pmn2_1", "lattice_lengths_A": [7.507, 6.385, 6.154], "face": "(110)", "cells_in_the_ending": 1, "outer_planes_before_relaxing": "MgS, CuS at 0.4 Å, CuS at 1.2 Å, SiS at 1.7 Å", "on_the_relaxed_bare_face": "each element's outermost atom lies at a depth of 0.0 Å for S, 0.8 Å for Mg, 0.9 Å for Cu and 1.6 Å for Si", "hse06_gap_eV": 3.11, "r2scan_rvv10_gap_without_spin_orbit_coupling_eV": 2.24, "spin_orbit_coupling_included": true, "bare_ionisation_energy_eV": 5.81, "bare_electron_affinity_eV": 2.71}, "film": {"formula": "RbTbS2", "space_group": "R-3m", "lattice_lengths_A": [4.062, 4.062, 22.829], "face": "(10-11)", "cells_in_the_ending": 2, "outer_planes_before_relaxing": "Rb, S₂ at 0.8 Å, Tb₂ at 1.7 Å, S₂ at 2.7 Å", "on_the_relaxed_bare_face": "each element's outermost atom lies at a depth of 0.0 Å for Rb, 1.0 Å for S and 2.1 Å for Tb", "note": "The lattice lengths are the unstrained crystal's, and the bare levels the strained film's.", "hse06_gap_eV": 3.13, "r2scan_rvv10_gap_without_spin_orbit_coupling_eV": 2.59, "spin_orbit_coupling_included": true, "bare_ionisation_energy_eV": 4.75, "bare_electron_affinity_eV": 1.63}, "fit": "4 cells of RbTbS₂(10-11) on 2 of Cu₂MgSiS₄(110), with [2-31-1] along [1-10], in 121.3 Å² and 224 atoms; the film is strained by +0.6% and −3.7% in the plane and +0.9% along its normal", "values": {"valence_offset_eV": -0.49, "conduction_offset_eV": -0.47, "work_of_separation_J_per_m2": 0.58, "shortest_distance_across_A": 2.27, "interface_dipole_eV": -1.55, "alignment": "staggered (type II), with the lower conduction edge in RbTbS₂ and the higher valence edge in Cu₂MgSiS₄"}, "standard_errors": {}, "definitions": {"valence_offset_eV": "The film's valence edge less the substrate's.", "conduction_offset_eV": "The film's conduction edge less the substrate's.", "work_of_separation_J_per_m2": "The energy to part the interface into two relaxed slabs, with the film still strained.", "shortest_distance_across_A": "The shortest distance between an atom of the substrate and one of the film.", "interface_dipole_eV": "How far joining raises the film's levels against the substrate's, from where a common vacuum level puts them."}, "search": ["the learned potential PET-MAD, with D3's dispersion, relaxed 32 placings, and has a work of separation of 0.64 J/m² for this one", "Cu₂MgSiS₄ ends, before relaxing and in one cell of its face, in MgS, CuS at 0.4 Å, CuS at 1.2 Å, SiS at 1.7 Å", "RbTbS₂(10-11) is made neutral by a partly filled outer plane, and ends, before relaxing and in 2 cells of its face, in Rb, S₂ at 0.8 Å, Tb₂ at 1.7 Å, S₂ at 2.7 Å", "the potential has no spin, and was given Y in place of Tb"], "other_endings": [], "bonding": "shortest distance across 2.27 Å (S–Cu, the film's atom first); contacts within 1.17 times their covalent radii and 0.7 Å of both atoms' shortest: S–Cu 1.6 per nm² at 2.27–2.28 Å, S–Mg 0.8 per nm² at 2.36 Å, Tb–S 1.6 per nm² at 3.00–3.33 Å, Rb–Cu 2.5 per nm² at 3.17–3.86 Å, Rb–S 4.1 per nm² at 3.21–3.61 Å", "structure": {"cell_A": [[0.0, 9.855, 0.0], [-12.308, 0.0, 0.0], [0.0, 0.0, 56.0]], "symbols": "Mg S Cu S Cu S Si S S Si S Cu S Cu S Mg Mg S Cu S Cu S Si S S Si S Cu S Cu S Mg Mg S Cu S Cu S Si S S Si S Cu S Cu S Mg Mg S Cu S Cu S Si S S Si S Cu S Cu S Mg Mg S Cu S Cu S Si S S Si S Cu S Cu S Mg Mg S Cu S Cu S Si S S Si S Cu S Cu S Mg Mg S Cu S Cu S Si S S Si S Cu S Cu S Mg Mg S Cu S Cu S Si S S Si S Cu S Cu S Mg Rb S S Tb Tb S S Rb Rb S S Tb Tb S S Rb Rb S S Tb Tb S S Rb Rb S S Tb Tb S S Rb Rb S S Tb Tb S S Rb Rb S S Tb Tb S S Rb Rb S S Tb Tb S S Rb Rb S S Tb Tb S S Rb Rb S S Tb Tb S S Rb Rb S S Tb Tb S S Rb Rb S S Tb Tb S S Rb Rb S S Tb Tb S S Rb", "substrate_atoms": 128, "positions_from_the_learned_potential_A": [[-6.44, 2.69, 8.38], [-2.51, 2.24, 7.61], [-3.21, 4.13, 8.56], [-5.32, 4.79, 8.13], [-0.32, 8.84, 9.41], [-2.39, 8.83, 8.74], [-3.06, 0.91, 9.19], [-5.22, 0.84, 9.26], [-2.07, 5.45, 9.94], [-6.08, 5.38, 10.03], [-5.28, 7.3, 10.44], [-2.97, 7.52, 10.48], [-2.31, 1.63, 11.11], [-0.02, 1.81, 11.13], [-5.48, 3.97, 11.56], [-3.02, 3.94, 11.62], [-6.11, 8.14, 12.57], [-2.39, 8.08, 12.61], [-3.08, 0.38, 12.91], [-5.35, 0.58, 12.95], [-0.01, 4.71, 13.62], [-2.28, 4.77, 13.81], [-3.03, 6.75, 14.15], [-5.17, 6.68, 14.23], [-2.09, 1.3, 14.76], [-6.11, 1.23, 14.84], [-5.35, 3.2, 15.18], [-3.08, 3.27, 15.37], [-2.28, 7.39, 16.04], [-0.01, 7.59, 16.08], [-5.47, 9.76, 16.4], [-3.02, 9.7, 16.47], [-6.09, 3.99, 17.38], [-2.39, 3.93, 17.46], [-3.08, 6.1, 17.78], [-5.35, 6.3, 17.81], [-0.01, 0.57, 18.48], [-2.28, 0.64, 18.68], [-3.03, 2.61, 19.01], [-5.17, 2.54, 19.09], [-2.09, 7.01, 19.63], [-6.11, 6.94, 19.71], [-5.35, 8.92, 20.04], [-3.08, 8.98, 20.23], [-2.28, 3.26, 20.9], [-0.01, 3.46, 20.94], [-5.45, 5.62, 21.27], [-3.01, 5.56, 21.35], [-6.08, 9.76, 22.26], [-2.46, 9.69, 22.33], [-3.02, 2.06, 22.77], [-5.31, 2.23, 22.72], [-0.13, 6.17, 23.29], [-2.36, 6.31, 23.61], [-3.06, 8.3, 23.88], [-5.2, 8.33, 24.02], [-2.1, 3.08, 24.69], [-6.07, 2.95, 24.61], [-5.44, 4.89, 25.11], [-3.14, 5.07, 25.55], [-2.25, 9.0, 25.73], [-0.19, 9.54, 25.13], [-5.59, 1.66, 26.2], [-3.42, 1.19, 25.4], [-0.29, 2.69, 8.38], [-8.66, 2.24, 7.61], [-9.36, 4.13, 8.56], [-11.48, 4.79, 8.13], [-6.47, 8.84, 9.41], [-8.55, 8.83, 8.74], [-9.21, 0.91, 9.19], [-11.37, 0.84, 9.26], [-8.22, 5.45, 9.94], [-12.23, 5.38, 10.03], [-11.43, 7.3, 10.44], [-9.13, 7.52, 10.48], [-8.46, 1.63, 11.11], [-6.17, 1.81, 11.13], [-11.64, 3.97, 11.56], [-9.17, 3.94, 11.62], [-12.26, 8.14, 12.57], [-8.54, 8.08, 12.61], [-9.24, 0.38, 12.91], [-11.51, 0.58, 12.95], [-6.16, 4.71, 13.62], [-8.43, 4.77, 13.81], [-9.18, 6.75, 14.15], [-11.32, 6.68, 14.23], [-8.24, 1.3, 14.76], [-12.26, 1.23, 14.84], [-11.51, 3.2, 15.18], [-9.24, 3.27, 15.37], [-8.43, 7.39, 16.04], [-6.16, 7.59, 16.08], [-11.62, 9.76, 16.4], [-9.17, 9.7, 16.47], [-12.25, 3.99, 17.38], [-8.55, 3.93, 17.46], [-9.24, 6.1, 17.78], [-11.51, 6.3, 17.81], [-6.16, 0.57, 18.48], [-8.43, 0.64, 18.68], [-9.18, 2.61, 19.01], [-11.32, 2.54, 19.09], [-8.24, 7.01, 19.63], [-12.26, 6.94, 19.71], [-11.51, 8.92, 20.04], [-9.24, 8.98, 20.23], [-8.43, 3.26, 20.9], [-6.16, 3.46, 20.94], [-11.65, 5.6, 21.24], [-9.22, 5.53, 21.22], [-0.02, 9.69, 22.19], [-8.56, 9.68, 22.33], [-9.33, 1.98, 22.62], [-11.6, 2.12, 22.69], [-6.01, 6.25, 23.4], [-8.33, 6.37, 23.33], [-9.2, 8.26, 23.81], [-11.35, 8.15, 23.83], [-8.23, 2.85, 24.45], [-12.28, 2.84, 24.61], [-11.5, 4.77, 24.84], [-9.46, 4.66, 24.12], [-8.47, 8.67, 25.77], [-6.2, 9.29, 25.87], [-11.53, 1.43, 26.07], [-9.05, 1.17, 25.97], [-1.5, 4.91, 48.39], [-1.63, 7.89, 47.34], [-10.86, 5.51, 47.4], [-2.32, 0.35, 46.27], [-5.39, 2.86, 46.23], [-2.72, 3.04, 45.56], [-5.84, 5.46, 45.5], [-2.84, 6.26, 44.78], [-12.0, 3.74, 44.85], [-2.87, 9.5, 43.78], [-12.09, 7.02, 43.76], [-3.32, 2.23, 42.93], [-6.42, 4.68, 42.92], [-3.85, 4.73, 41.99], [-0.77, 2.27, 41.99], [-3.93, 7.97, 41.18], [-0.85, 5.5, 41.18], [-4.01, 1.34, 40.38], [-7.08, 3.81, 40.38], [-4.54, 3.87, 39.43], [-1.46, 1.41, 39.43], [-5.06, 6.39, 38.48], [-1.99, 3.93, 38.48], [-11.3, 4.7, 37.67], [-2.07, 7.16, 37.67], [-5.22, 3.0, 36.87], [-2.15, 0.54, 36.87], [-5.75, 5.53, 35.92], [-2.68, 3.07, 35.92], [-0.13, 3.13, 34.97], [-3.2, 5.59, 34.97], [-0.21, 6.36, 34.16], [-3.28, 8.82, 34.16], [-6.44, 4.66, 33.36], [-3.36, 2.2, 33.36], [-0.81, 2.25, 32.43], [-3.87, 4.71, 32.43], [-1.3, 4.85, 31.55], [-4.35, 7.28, 31.48], [-1.44, 8.07, 30.29], [-10.57, 5.63, 30.78], [-1.42, 1.43, 29.83], [-4.49, 3.86, 29.92], [-1.87, 3.98, 29.09], [-4.96, 6.36, 29.03], [-2.71, 6.0, 27.6], [-11.65, 4.15, 28.32], [-8.4, 4.8, 27.11], [-7.65, 9.84, 48.39], [-7.79, 2.96, 47.34], [-4.7, 0.58, 47.4], [-8.47, 5.28, 46.27], [-11.54, 7.79, 46.23], [-8.87, 7.96, 45.56], [-12.0, 0.54, 45.5], [-9.0, 1.33, 44.78], [-5.84, 8.67, 44.85], [-9.03, 4.58, 43.78], [-5.94, 2.09, 43.76], [-9.48, 7.16, 42.93], [-0.26, 9.61, 42.92], [-10.0, 9.66, 41.99], [-6.92, 7.2, 41.99], [-10.08, 3.04, 41.18], [-7.0, 0.57, 41.18], [-10.16, 6.27, 40.38], [-0.93, 8.73, 40.38], [-10.69, 8.8, 39.43], [-7.61, 6.33, 39.43], [-11.22, 1.47, 38.48], [-8.14, 8.86, 38.48], [-5.14, 9.63, 37.67], [-8.22, 2.23, 37.67], [-11.38, 7.93, 36.87], [-8.3, 5.47, 36.87], [-11.91, 0.6, 35.92], [-8.83, 7.99, 35.92], [-6.28, 8.06, 34.97], [-9.36, 0.66, 34.97], [-6.36, 1.43, 34.16], [-9.44, 3.89, 34.16], [-0.29, 9.59, 33.36], [-9.52, 7.13, 33.36], [-6.94, 7.18, 32.42], [-10.05, 9.64, 32.4], [-7.44, 9.72, 31.51], [-10.52, 2.34, 31.57], [-7.47, 3.14, 30.71], [-4.48, 0.69, 30.3], [-7.59, 6.32, 29.86], [-10.67, 8.83, 29.75], [-8.03, 8.93, 29.02], [-11.15, 1.67, 29.02], [-8.55, 1.61, 28.25], [-5.6, 8.66, 27.97], [-12.0, 7.06, 27.01]], "relaxed_positions_A": [[-6.44, 2.69, 8.38], [-2.51, 2.24, 7.61], [-3.21, 4.13, 8.56], [-5.32, 4.79, 8.13], [-0.32, 8.84, 9.41], [-2.39, 8.83, 8.74], [-3.06, 0.91, 9.19], [-5.22, 0.84, 9.26], [-2.07, 5.45, 9.94], [-6.08, 5.38, 10.03], [-5.28, 7.3, 10.44], [-2.97, 7.52, 10.48], [-2.31, 1.63, 11.11], [-0.02, 1.81, 11.13], [-5.48, 3.97, 11.56], [-3.02, 3.94, 11.62], [-6.11, 8.14, 12.57], [-2.39, 8.08, 12.61], [-3.08, 0.38, 12.91], [-5.35, 0.58, 12.95], [-0.01, 4.71, 13.62], [-2.28, 4.77, 13.81], [-3.03, 6.75, 14.15], [-5.17, 6.68, 14.23], [-2.09, 1.3, 14.76], [-6.11, 1.23, 14.84], [-5.35, 3.2, 15.18], [-3.08, 3.27, 15.37], [-2.28, 7.39, 16.04], [-0.01, 7.59, 16.08], [-5.47, 9.76, 16.4], [-3.02, 9.7, 16.47], [-6.09, 3.99, 17.38], [-2.39, 3.93, 17.46], [-3.08, 6.1, 17.78], [-5.35, 6.3, 17.81], [-0.01, 0.57, 18.48], [-2.28, 0.64, 18.68], [-3.03, 2.61, 19.01], [-5.17, 2.54, 19.09], [-2.09, 7.01, 19.63], [-6.11, 6.94, 19.71], [-5.35, 8.92, 20.04], [-3.08, 8.98, 20.23], [-2.28, 3.26, 20.9], [-0.01, 3.46, 20.94], [-5.47, 5.63, 21.27], [-3.02, 5.56, 21.36], [-6.07, 9.76, 22.27], [-2.47, 9.68, 22.34], [-3.04, 2.07, 22.76], [-5.32, 2.23, 22.71], [-0.13, 6.19, 23.31], [-2.36, 6.31, 23.61], [-3.04, 8.3, 23.9], [-5.19, 8.33, 24.04], [-2.1, 3.07, 24.67], [-6.07, 2.96, 24.6], [-5.45, 4.89, 25.1], [-3.15, 5.05, 25.54], [-2.24, 9.0, 25.74], [-0.18, 9.56, 25.15], [-5.61, 1.65, 26.18], [-3.41, 1.2, 25.44], [-0.29, 2.69, 8.38], [-8.66, 2.24, 7.61], [-9.36, 4.13, 8.56], [-11.48, 4.79, 8.13], [-6.47, 8.84, 9.41], [-8.55, 8.83, 8.74], [-9.21, 0.91, 9.19], [-11.37, 0.84, 9.26], [-8.22, 5.45, 9.94], [-12.23, 5.38, 10.03], [-11.43, 7.3, 10.44], [-9.13, 7.52, 10.48], [-8.46, 1.63, 11.11], [-6.17, 1.81, 11.13], [-11.64, 3.97, 11.56], [-9.17, 3.94, 11.62], [-12.26, 8.14, 12.57], [-8.54, 8.08, 12.61], [-9.24, 0.38, 12.91], [-11.51, 0.58, 12.95], [-6.16, 4.71, 13.62], [-8.43, 4.77, 13.81], [-9.18, 6.75, 14.15], [-11.32, 6.68, 14.23], [-8.24, 1.3, 14.76], [-12.26, 1.23, 14.84], [-11.51, 3.2, 15.18], [-9.24, 3.27, 15.37], [-8.43, 7.39, 16.04], [-6.16, 7.59, 16.08], [-11.62, 9.76, 16.4], [-9.17, 9.7, 16.47], [-12.25, 3.99, 17.38], [-8.55, 3.93, 17.46], [-9.24, 6.1, 17.78], [-11.51, 6.3, 17.81], [-6.16, 0.57, 18.48], [-8.43, 0.64, 18.68], [-9.18, 2.61, 19.01], [-11.32, 2.54, 19.09], [-8.24, 7.01, 19.63], [-12.26, 6.94, 19.71], [-11.51, 8.92, 20.04], [-9.24, 8.98, 20.23], [-8.43, 3.26, 20.9], [-6.16, 3.46, 20.94], [-11.65, 5.61, 21.25], [-9.22, 5.54, 21.23], [-0.02, 9.7, 22.19], [-8.56, 9.67, 22.34], [-9.33, 1.99, 22.62], [-11.6, 2.12, 22.68], [-6.04, 6.28, 23.4], [-8.34, 6.36, 23.35], [-9.2, 8.26, 23.82], [-11.35, 8.16, 23.84], [-8.24, 2.84, 24.45], [-12.27, 2.84, 24.62], [-11.51, 4.78, 24.85], [-9.46, 4.65, 24.12], [-8.49, 8.67, 25.78], [-6.23, 9.25, 25.9], [-11.52, 1.45, 26.09], [-9.04, 1.18, 26.0], [-1.5, 4.9, 48.42], [-1.64, 7.88, 47.37], [-10.86, 5.5, 47.43], [-2.32, 0.34, 46.3], [-5.39, 2.85, 46.26], [-2.72, 3.03, 45.59], [-5.85, 5.45, 45.53], [-2.85, 6.25, 44.81], [-12.0, 3.73, 44.88], [-2.88, 9.49, 43.81], [-12.1, 7.01, 43.79], [-3.33, 2.22, 42.96], [-6.42, 4.67, 42.95], [-3.85, 4.72, 42.02], [-0.77, 2.26, 42.02], [-3.93, 7.96, 41.21], [-0.85, 5.49, 41.21], [-4.01, 1.33, 40.41], [-7.09, 3.8, 40.41], [-4.54, 3.86, 39.46], [-1.46, 1.4, 39.46], [-5.07, 6.39, 38.51], [-1.99, 3.92, 38.51], [-11.3, 4.69, 37.7], [-2.07, 7.15, 37.7], [-5.23, 2.99, 36.9], [-2.15, 0.53, 36.9], [-5.76, 5.52, 35.95], [-2.68, 3.06, 35.95], [-0.13, 3.12, 35.0], [-3.21, 5.58, 35.0], [-0.21, 6.35, 34.19], [-3.29, 8.81, 34.19], [-6.45, 4.65, 33.39], [-3.37, 2.19, 33.39], [-0.81, 2.24, 32.46], [-3.88, 4.71, 32.46], [-1.3, 4.85, 31.57], [-4.35, 7.28, 31.49], [-1.42, 8.07, 30.32], [-10.56, 5.63, 30.8], [-1.41, 1.41, 29.83], [-4.49, 3.85, 29.95], [-1.86, 3.98, 29.12], [-4.95, 6.36, 29.05], [-2.71, 5.99, 27.58], [-11.64, 4.16, 28.33], [-8.44, 4.83, 27.12], [-7.66, 9.83, 48.42], [-7.79, 2.95, 47.37], [-4.71, 0.57, 47.43], [-8.48, 5.27, 46.3], [-11.54, 7.78, 46.26], [-8.87, 7.95, 45.59], [-12.0, 0.53, 45.53], [-9.0, 1.32, 44.81], [-5.85, 8.66, 44.88], [-9.03, 4.57, 43.81], [-5.94, 2.08, 43.79], [-9.48, 7.15, 42.96], [-0.27, 9.6, 42.95], [-10.0, 9.65, 42.02], [-6.93, 7.19, 42.02], [-10.08, 3.03, 41.21], [-7.01, 0.56, 41.21], [-10.17, 6.26, 40.41], [-0.93, 8.73, 40.41], [-10.69, 8.79, 39.46], [-7.62, 6.32, 39.46], [-11.22, 1.46, 38.51], [-8.14, 8.85, 38.51], [-5.15, 9.62, 37.7], [-8.22, 2.22, 37.7], [-11.38, 7.92, 36.9], [-8.31, 5.46, 36.9], [-11.91, 0.59, 35.95], [-8.83, 7.98, 35.95], [-6.28, 8.05, 35.0], [-9.36, 0.65, 35.0], [-6.36, 1.42, 34.19], [-9.44, 3.89, 34.19], [-0.29, 9.58, 33.39], [-9.52, 7.12, 33.39], [-6.94, 7.17, 32.46], [-10.05, 9.63, 32.43], [-7.43, 9.72, 31.53], [-10.52, 2.34, 31.59], [-7.47, 3.14, 30.74], [-4.46, 0.69, 30.36], [-7.58, 6.32, 29.87], [-10.66, 8.83, 29.77], [-8.0, 8.93, 29.06], [-11.14, 1.68, 29.05], [-8.53, 1.62, 28.26], [-5.56, 8.68, 27.99], [-11.99, 7.06, 27.05]], "largest_force_eV_per_A": 0.065}, "notes_on_the_results": {"warnings": ["RbTbS₂'s bare levels, and so the dipole, are those of its partly filled plane, and may be far from a real surface's. So may the line-up, where the crystals hardly bond.", "The joined cell has rearranged, moving an atom of Rb in RbTbS₂ by 3.7 Å, and another search could end elsewhere."]}, "run_times": ["structure search with the learned potential PET-MAD and D3 (224 atoms): 555 s on 16 vCPUs (AMD EPYC).", "r²SCAN+rVV10 potentials and edges of a bulk crystal in our DFT code, 2 runs (4 to 16 atoms): 5 to 19 s each on 16 vCPUs (AMD EPYC, Intel Xeon).", "HSE06 band edges of a bulk crystal in our DFT code (16 atoms): 22 s on 16 vCPUs (Intel Xeon).", "HSE06 band edges of a bulk crystal in our DFT code (4 atoms): 20 s on 16 vCPUs (AMD EPYC).", "r²SCAN+rVV10 relaxation of a slab in our DFT code, 3 runs (96 to 224 atoms): 168 to 675 s each on 16 vCPUs (AMD EPYC, Intel Xeon).", "r²SCAN+rVV10 single point of a slab in our DFT code, 3 runs (96 to 224 atoms): 38 to 404 s each on 16 vCPUs (AMD EPYC)."]}